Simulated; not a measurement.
{"subject": "Diffusion of Cl in place of Si, with one Si vacancy, along the (103)[010] symmetric tilt boundary of MoSi2 (C11b)", "series": ["Vacancies, alone or with a guest, diffusing along the (103)[010] symmetric tilt boundary of MoSi2 (C11b), in which the moving element changes", "Diffusion of Cl in place of Si, with one Si vacancy, along grain boundaries of MoSi2 (C11b), in which the boundary changes"], "method": "Plane-wave PAW r²SCAN, at a cutoff of 450 eV, with no spin–orbit coupling, zero-point energy, tunnelling or entropy. The periodic cell has 180 sites and one defect, 10.1 Å from its images. Its size is fixed, as are the atoms at its second boundary, 12.1 Å away. The perfect crystal's cell has 81 sites, and meshes that are about as dense. The perfect crystal's lowest form was also relaxed in r²SCAN in a cell of 432 sites. That changes its lowest energy by -0.29 eV in r²SCAN, -0.27 eV in PBEsol and -0.32 eV in RPBE, and the segregation energies count from there. The perfect crystal's barriers are still the smaller cell's. A learned potential proposed the defect's forms and the hops between them, some of several atoms at once, within about 4.5 Å of the boundary. An optimiser of ours then relaxed on r²SCAN's forces the forms that might be lowest, and the forms and saddles of the lowest routes, aiming at 0.03 eV/Å, on 4 k-points and with a Gaussian smearing of 0.25 eV. Those runs had no spin. It passed by those of the host's hops that the potential, corrected by the case's DFT results, put about 0.3 eV or more under their route's top. Hops in which atoms pass from site to site in a ring round the cell, or that take an antisite about half its width from the rest of the defect, were left out. Each relaxed hop was traced from end to end, in steps that move no atom by more than about 1 Å, so a short one may have no points but its ends and its top. No frequencies were calculated. Each energy is a single point on 24 k-points, with a search for lower electronic states, extrapolated from a smearing of 0.15 eV. There the program solves a few k-points and interpolates to the rest, and the search's trials take a coarser mesh. The other methods are such single points on r²SCAN's deciding structures, on 24 k-points, scaled to their own volume of MoSi2: PBEsol (390 eV, lengths × 0.9978) and RPBE (390 eV, lengths × 1.0101). Lengths, charges and moments are r²SCAN's. A route is a chain of hops that carries Cl on without end, at least partly along the named direction, and its migration barrier is its highest point over that defect's lowest form. A guest and its vacancy or extra atom travel together, within about half the cell's width, so routes on which they part are left out. Of the host's atoms only Si was sent from site to site, so forms and routes with antisites weren't sought, though any that turned up count. They could raise or lower the barrier. Each migration barrier counts from the lowest state in its own cell, so where the boundary binds the mover it can have a higher one than the crystal and still carry more.", "known_errors": "In random cases without a gap, a second search, twice as hard and on another potential, changed the easiest direction's value by 0.03 eV on average (2% of the mean value), and by over 0.1 eV in 4 of 32, and the other direction's by 0.02 eV on average (1% of the mean value), and by over 0.1 eV in 3 of 32. In tests, mostly of metals' grain boundaries, a new search in a cell of about twice the area changed the easiest direction's value by 0.15 eV on average (8% of the mean value), and by over 0.1 eV in 7 of 12, and the other direction's by 0.13 eV on average (6% of the mean value), and by over 0.1 eV in 3 of 11. One ordered boundary or interface at 0 K isn't a real one, which is more disordered and has many routes. In MoSi2 and WSi2 a defect's energy can converge slowly with the cell's size. So a weak binding's sign may differ at a lower coverage. ", "lab_check": "Too few measurements could be compared to pass or fail our migration barriers in conducting compounds. The mean error of r²SCAN was 1.56 eV for 3 loosely measured activation energies of guests in films of TiN (205% of their size, with all of ours too high). Such measurements disagree widely, and a film may have open gaps between its grains.", "clean_boundary": {"method": "r²SCAN", "crystal": "C11b", "disorientation_deg": 78.4, "energy_J_m2": 0.788, "excess_volume_A": -0.0, "work_of_separation_J_m2": 4.03, "roomiest_hole_radius_A": 1.75, "roomiest_hole_radius_in_the_bulk_A": 1.73, "repeat_in_coincidence_cells": 1, "found_by": "A search of 3,470 trials on interatomic potentials, ranked by the learned PET-MAD, varied the grains' slide, the boundary's number of atoms and its repeat, at the crystal's composition. r²SCAN relaxed the lowest candidates, and this is the lowest of those that ended soundly, or the simplest that ties with it."}, "in_the_perfect_crystal": [{"defect": "Cl in place of Si, with one Si vacancy", "searched": {"PET-MAD": {"starts": 42, "forms": 12, "paths": 19}, "r²SCAN": {"forms": 3, "paths": 2}}, "forms": [{"form": "A", "Cl": {"neighbours_A": {"Mo": [2.43, 2.43, 2.43, 2.43]}, "next_atom_beyond_those_A": 3.02, "Voronoi_volume_A3": 16.5, "from_the_nearest_Si_site_A": 0.59, "Bader_charge_e": -0.71}, "emptiest_Si_site_before_it_was_emptied": {"neighbours_A": {"Si": [2.58, 2.63, 2.63, 2.63, 2.63, 3.2, 3.2, 3.2, 3.2], "Mo": [2.6, 2.6, 2.6, 2.6, 2.62]}, "next_atom_beyond_those_A": 4.11, "Voronoi_volume_A3": 13.4}, "nearest_atom_to_that_site_now_A": 1.98, "Cl_to_that_A": 1.98, "over_the_lowest_form_eV": {"r²SCAN": 0.0}}, {"form": "B", "Cl": {"neighbours_A": {"Mo": [2.41, 2.49, 2.68, 2.69, 3.11], "Si": [2.66, 2.67, 2.84, 2.93, 3.0, 3.0]}, "next_atom_beyond_those_A": 3.44, "Voronoi_volume_A3": 16.1, "from_the_nearest_Si_site_A": 0.42, "Bader_charge_e": -0.68}, "emptiest_Si_site_before_it_was_emptied": {"neighbours_A": {"Si": [2.58, 2.63, 2.63, 2.63, 2.63, 3.2, 3.2, 3.2, 3.2], "Mo": [2.6, 2.6, 2.6, 2.6, 2.62]}, "next_atom_beyond_those_A": 4.11, "Voronoi_volume_A3": 13.4}, "nearest_atom_to_that_site_now_A": 2.21, "Cl_to_that_A": 2.21, "over_the_lowest_form_eV": {"r²SCAN": 0.45}}, {"form": "C", "Cl": {"neighbours_A": {"Mo": [2.54, 2.54, 2.56, 2.56, 2.69], "Si": [2.64, 2.74, 2.74, 2.8, 2.8]}, "next_atom_beyond_those_A": 3.23, "Voronoi_volume_A3": 14.2, "from_the_nearest_Si_site_A": 0.08, "Bader_charge_e": -0.72}, "emptiest_Si_site_before_it_was_emptied": {"neighbours_A": {"Si": [2.58, 2.63, 2.63, 2.63, 2.63, 3.2, 3.2, 3.2, 3.2], "Mo": [2.6, 2.6, 2.6, 2.6, 2.62]}, "next_atom_beyond_those_A": 4.11, "Voronoi_volume_A3": 13.4}, "nearest_atom_to_that_site_now_A": 2.45, "Cl_to_that_A": 3.15, "over_the_lowest_form_eV": {"r²SCAN": 0.92}}], "main_hops": [{"hop": 1, "between_forms": ["B", "B"], "atoms_that_move_A": [["Cl", 1.8]], "Cl_at_the_top": {"neighbours_A": {"Mo": [2.32, 2.32], "Si": [2.71, 2.72, 2.73, 2.73]}, "next_atom_beyond_those_A": 3.25, "Voronoi_volume_A3": 17.3, "Bader_charge_e": -0.69}, "top_over_its_two_ends_eV": {"r²SCAN": [0.76, 0.76]}, "top_over_the_lowest_form_eV": {"r²SCAN": 1.21}}, {"hop": 2, "between_forms": ["B", "C"], "atoms_that_move_A": [["Si", 2.57]], "Si_at_the_top": {"neighbours_A": {"Si": [2.33, 2.4], "Mo": [2.37, 2.44, 2.67], "Cl": [2.88]}, "next_atom_beyond_those_A": 3.09, "Voronoi_volume_A3": 16.4, "Bader_charge_e": 0.0}, "top_over_its_two_ends_eV": {"r²SCAN": [1.07, 0.61]}, "top_over_the_lowest_form_eV": {"r²SCAN": 1.52}}], "lowest_route_in_any_direction": {"hops_in_a_repeat": 10, "repeat_A": 4.53, "highest_hop": 2, "migration_barrier_eV": {"r²SCAN": 1.52, "PBEsol": 1.41, "RPBE": 1.37}}}], "at_the_boundary": [{"defect": "Cl in place of Si, with one Si vacancy", "searched": {"PET-MAD": {"starts": 174, "forms": 147, "paths": 387}, "r²SCAN": {"forms": 18, "paths": 16, "further_tops_looked_at": 23}}, "forms": [{"form": "A", "Cl": {"height_A": 0.0, "neighbours_A": {"Mo": [2.42, 2.42, 3.0], "Si": [2.49, 2.72, 2.72, 2.88, 2.89]}, "next_atom_beyond_those_A": 3.03, "Voronoi_volume_A3": 16.7, "from_the_nearest_Si_site_A": 0.52, "Bader_charge_e": -0.73}, "emptiest_Si_site_before_it_was_emptied": {"height_A": 0.0, "neighbours_A": {"Si": [2.57, 2.57, 2.69, 2.69, 3.2, 3.2, 3.24, 3.24], "Mo": [2.57, 2.57, 2.58, 2.58, 2.66, 2.66]}, "next_atom_beyond_those_A": 4.03, "Voronoi_volume_A3": 13.4}, "nearest_atom_to_that_site_now_A": 2.21, "Cl_to_that_A": 2.21, "over_the_lowest_form_eV": {"r²SCAN": 0.0}}, {"form": "B", "Cl": {"height_A": 0.15, "neighbours_A": {"Mo": [2.52, 2.54, 2.7, 2.91], "Si": [2.57, 2.75, 2.76, 2.87, 2.95, 2.95, 3.13]}, "next_atom_beyond_those_A": 3.33, "Voronoi_volume_A3": 16.2, "from_the_nearest_Si_site_A": 0.3, "Bader_charge_e": -0.69}, "emptiest_Si_site_before_it_was_emptied": {"height_A": 2.02, "neighbours_A": {"Si": [2.58, 2.59, 2.62, 2.63, 2.63, 3.2, 3.2, 3.2, 3.24], "Mo": [2.59, 2.61, 2.61, 2.61, 2.63]}, "next_atom_beyond_those_A": 4.04, "Voronoi_volume_A3": 13.3}, "nearest_atom_to_that_site_now_A": 2.37, "Cl_to_that_A": 2.37, "over_the_lowest_form_eV": {"r²SCAN": 0.72}}, {"form": "C", "Cl": {"height_A": 1.73, "neighbours_A": {"Mo": [2.45, 2.46, 2.59, 2.95], "Si": [2.53, 2.72, 2.89, 2.89, 2.91]}, "next_atom_beyond_those_A": 3.12, "Voronoi_volume_A3": 16.2, "from_the_nearest_Si_site_A": 0.52, "Bader_charge_e": -0.7}, "emptiest_Si_site_before_it_was_emptied": {"height_A": 0.0, "neighbours_A": {"Mo": [2.58, 2.58, 2.64, 2.64], "Si": [2.58, 2.58, 2.63, 2.63, 2.69, 2.69, 3.17, 3.17, 3.2, 3.2]}, "next_atom_beyond_those_A": 4.03, "Voronoi_volume_A3": 13.5}, "nearest_atom_to_that_site_now_A": 2.15, "Cl_to_that_A": 2.15, "over_the_lowest_form_eV": {"r²SCAN": 0.86}}, {"form": "D", "Cl": {"height_A": 1.86, "neighbours_A": {"Mo": [2.45, 2.46, 2.56, 2.94, 2.94], "Si": [2.56, 2.56, 2.75, 2.86, 2.87]}, "next_atom_beyond_those_A": 3.21, "Voronoi_volume_A3": 14.6, "from_the_nearest_Si_site_A": 0.32, "Bader_charge_e": -0.74}, "emptiest_Si_site_before_it_was_emptied": {"height_A": 0.0, "neighbours_A": {"Mo": [2.58, 2.58, 2.64, 2.64], "Si": [2.58, 2.58, 2.63, 2.63, 2.69, 2.69, 3.17, 3.17, 3.2, 3.2]}, "next_atom_beyond_those_A": 4.03, "Voronoi_volume_A3": 13.5}, "nearest_atom_to_that_site_now_A": 2.5, "Cl_to_that_A": 2.86, "over_the_lowest_form_eV": {"r²SCAN": 1.26}}, {"form": "E", "Cl": {"height_A": 0.04, "neighbours_A": {"Mo": [2.62, 2.62, 2.63, 2.68], "Si": [2.72, 2.73, 2.76, 2.77, 2.77, 2.77, 3.18, 3.19, 3.19]}, "next_atom_beyond_those_A": 3.91, "Voronoi_volume_A3": 14.9, "from_the_nearest_Si_site_A": 0.05, "Bader_charge_e": -0.71}, "emptiest_Si_site_before_it_was_emptied": {"height_A": 2.02, "neighbours_A": {"Si": [2.57, 2.62, 2.62, 2.62, 2.63, 3.17, 3.19, 3.2, 3.2], "Mo": [2.59, 2.59, 2.62, 2.63, 2.63]}, "next_atom_beyond_those_A": 4.04, "Voronoi_volume_A3": 13.3}, "nearest_atom_to_that_site_now_A": 2.41, "Cl_to_that_A": 3.14, "over_the_lowest_form_eV": {"r²SCAN": 1.38}}, {"form": "F", "Cl": {"height_A": 1.98, "neighbours_A": {"Mo": [2.45, 2.51, 2.53, 2.84, 2.85], "Si": [2.61, 2.65, 2.76, 2.78, 2.78]}, "next_atom_beyond_those_A": 3.11, "Voronoi_volume_A3": 14.1, "from_the_nearest_Si_site_A": 0.17, "Bader_charge_e": -0.7}, "emptiest_Si_site_before_it_was_emptied": {"height_A": 2.02, "neighbours_A": {"Si": [2.58, 2.59, 2.62, 2.63, 2.63, 3.2, 3.2, 3.2, 3.24], "Mo": [2.59, 2.61, 2.61, 2.61, 2.63]}, "next_atom_beyond_those_A": 4.04, "Voronoi_volume_A3": 13.3}, "nearest_atom_to_that_site_now_A": 2.4, "Cl_to_that_A": 4.71, "over_the_lowest_form_eV": {"r²SCAN": 2.19}}, {"form": "G", "Cl": {"height_A": 2.1, "neighbours_A": {"Mo": [2.5, 2.51, 2.52, 2.78, 2.78], "Si": [2.64, 2.65, 2.72, 2.78, 2.78]}, "next_atom_beyond_those_A": 3.08, "Voronoi_volume_A3": 14.0, "from_the_nearest_Si_site_A": 0.21, "Bader_charge_e": -0.69}, "emptiest_Si_site_before_it_was_emptied": {"height_A": 2.02, "neighbours_A": {"Si": [2.58, 2.59, 2.62, 2.63, 2.63, 3.2, 3.2, 3.2, 3.24], "Mo": [2.59, 2.61, 2.61, 2.61, 2.63]}, "next_atom_beyond_those_A": 4.04, "Voronoi_volume_A3": 13.3}, "nearest_atom_to_that_site_now_A": 2.34, "Cl_to_that_A": 4.13, "over_the_lowest_form_eV": {"r²SCAN": 2.23}}, {"form": "H", "Cl": {"height_A": 1.96, "neighbours_A": {"Mo": [2.48, 2.49, 2.56, 2.79, 2.81], "Si": [2.65, 2.66, 2.76, 2.78, 2.79, 3.04]}, "next_atom_beyond_those_A": 3.19, "Voronoi_volume_A3": 14.1, "from_the_nearest_Si_site_A": 0.16, "Bader_charge_e": -0.7}, "emptiest_Si_site_before_it_was_emptied": {"height_A": 2.02, "neighbours_A": {"Si": [2.57, 2.62, 2.62, 2.62, 2.63, 3.17, 3.19, 3.2, 3.2], "Mo": [2.59, 2.59, 2.62, 2.63, 2.63]}, "next_atom_beyond_those_A": 4.04, "Voronoi_volume_A3": 13.3}, "nearest_atom_to_that_site_now_A": 2.38, "Cl_to_that_A": 3.98, "over_the_lowest_form_eV": {"r²SCAN": 2.45}}], "main_hops": [{"hop": 1, "between_forms": ["C", "B"], "atoms_that_move_A": [["Cl", 1.92]], "Cl_at_the_top": {"height_A": 0.95, "neighbours_A": {"Mo": [2.35, 2.39], "Si": [2.58, 2.66, 2.75, 2.76]}, "next_atom_beyond_those_A": 3.08, "Voronoi_volume_A3": 17.3, "Bader_charge_e": -0.73}, "top_over_its_two_ends_eV": {"r²SCAN": [0.68, 0.82]}, "top_over_the_lowest_form_eV": {"r²SCAN": 1.54}}, {"hop": 2, "between_forms": ["one that isn't listed", "G"], "atoms_that_move_A": [["Si", 2.28]], "Si_at_the_top": {"height_A": 0.52, "neighbours_A": {"Si": [2.42, 2.68, 2.72, 2.89], "Mo": [2.43, 2.47, 2.65], "Cl": [2.85]}, "next_atom_beyond_those_A": 3.05, "Voronoi_volume_A3": 15.8, "Bader_charge_e": -0.01}, "top_over_the_lowest_form_eV": {"r²SCAN": 2.31}}, {"hop": 3, "between_forms": ["C", "G"], "atoms_that_move_A": [["Si", 2.27]], "Si_at_the_top": {"height_A": 0.52, "neighbours_A": {"Si": [2.42, 2.68, 2.72, 2.89], "Mo": [2.43, 2.47, 2.65], "Cl": [2.85]}, "next_atom_beyond_those_A": 3.05, "Voronoi_volume_A3": 15.8, "Bader_charge_e": -0.0}, "top_over_its_two_ends_eV": {"r²SCAN": [1.46, 0.08]}, "top_over_the_lowest_form_eV": {"r²SCAN": 2.32}}, {"hop": 4, "between_forms": ["E", "D"], "atoms_that_move_A": [["Cl", 2.82]], "Cl_at_the_top": {"height_A": 1.0, "neighbours_A": {"Mo": [2.31, 2.31], "Si": [2.31, 2.32]}, "next_atom_beyond_those_A": 3.01, "Voronoi_volume_A3": 17.1, "Bader_charge_e": -0.83}, "top_over_its_two_ends_eV": {"r²SCAN": [1.35, 1.47]}, "top_over_the_lowest_form_eV": {"r²SCAN": 2.73}}, {"hop": 5, "between_forms": ["H", "F"], "atoms_that_move_A": [["Si", 2.37]], "Si_at_the_top": {"height_A": 2.17, "neighbours_A": {"Mo": [2.37, 2.43, 2.83], "Si": [2.4, 2.46, 2.73, 2.85]}, "next_atom_beyond_those_A": 3.17, "Voronoi_volume_A3": 16.2, "Bader_charge_e": 0.05}, "top_over_its_two_ends_eV": {"r²SCAN": [0.41, 0.66]}, "top_over_the_lowest_form_eV": {"r²SCAN": 2.85}}, {"hop": 6, "between_forms": ["one that isn't listed", "one that isn't listed"], "atoms_that_move_A": [["Si", 2.38]], "Si_at_the_top": {"height_A": 0.79, "neighbours_A": {"Mo": [2.37, 2.38, 2.41, 2.42]}, "next_atom_beyond_those_A": 2.95, "Voronoi_volume_A3": 17.1, "Bader_charge_e": 0.03}, "top_over_the_lowest_form_eV": {"r²SCAN": 2.93}}], "lowest_route_along_[010]": {"hops_in_a_repeat": 6, "repeat_A": {"[010]": 3.2, "[-301]": 0.0}, "highest_hop": 3, "migration_barrier_eV": {"r²SCAN": 2.32, "PBEsol": 2.07, "RPBE": 2.15}}, "lowest_route_along_[-301]": {"hops_in_a_repeat": 12, "repeat_A": {"[010]": 1.6, "[-301]": 6.19}, "highest_hop": 6, "migration_barrier_eV": {"r²SCAN": 2.93, "PBEsol": 2.61, "RPBE": 2.58}}}], "result": {"in the perfect crystal": {"migration_barrier_eV": {"r²SCAN": 1.52, "PBEsol": 1.41, "RPBE": 1.37}}, "along [010]": {"migration_barrier_eV": {"r²SCAN": 2.32, "PBEsol": 2.07, "RPBE": 2.15}}, "along [-301]": {"migration_barrier_eV": {"r²SCAN": 2.93, "PBEsol": 2.61, "RPBE": 2.58}}, "segregation_energy_eV_negative_if_bound": {"r²SCAN": -1.44, "PBEsol": -1.49, "RPBE": -1.46}, "easiest_top_over_the_lowest_state_in_the_perfect_crystal_eV": {"r²SCAN": 0.88, "PBEsol": 0.58, "RPBE": 0.68}, "easiest_direction_less_the_perfect_crystal_eV": {"r²SCAN": 0.8, "PBEsol": 0.66, "RPBE": 0.78}, "agreement": "The methods agree on the sign. In r²SCAN, PBEsol and RPBE the migration barrier is higher along the boundary. They span 0.14 eV, or 18% of the largest.", "with_the_segregation_energy_counted": {"about": "That difference plus the segregation energy is the change in the activation energy of the flux that this defect carries, while it's dilute and in equilibrium with the perfect crystal. A strongly bound one soon fills its sites, and then gains less. Another defect may carry more.", "easiest_direction_less_the_perfect_crystal_eV": {"r²SCAN": -0.64, "PBEsol": -0.83, "RPBE": -0.69}, "agreement": "The methods agree on the sign. In r²SCAN, PBEsol and RPBE that flux has a lower activation energy along the boundary. They span 0.19 eV, or 23% of the largest."}, "log10_rates": {"about": "The common logarithm of (kT/h) exp(−E/kT), per second, with that migration barrier as E. The prefactor is assumed, and entropies and correlation are left out, so it may be off by a few powers of ten. It's for a defect that is already there.", "at_100_C": {"easiest direction": {"r²SCAN": -18.4, "PBEsol": -15.1, "RPBE": -16.1, "spread": 3.3}, "perfect crystal": {"r²SCAN": -7.6, "PBEsol": -6.2, "RPBE": -5.6, "spread": 2.0}}, "at_400_C": {"easiest direction": {"r²SCAN": -4.2, "PBEsol": -2.4, "RPBE": -2.9, "spread": 1.8}, "perfect crystal": {"r²SCAN": 1.8, "PBEsol": 2.6, "RPBE": 2.9, "spread": 1.1}}}}, "structures": {"of": "Cl in place of Si, with one Si vacancy, at the boundary, relaxed in r²SCAN", "cell_A": [[8.0044, 6.1925, 0.0], [-8.0044, 6.1925, 0.0], [0.0, 0.0, 24.2458]], "boundary_at_z_A": 12.12, "symbols": "Mo Mo Mo Mo Mo Si Si Si Si Si Si Si Si Si Si Mo Mo Mo Mo Mo Mo Mo Mo Mo Mo Mo Mo Mo Mo Mo Mo Mo Mo Mo Mo Mo Mo Mo Mo Mo Mo Mo Mo Mo Mo Mo Mo Mo Mo Mo Mo Mo Mo Mo Mo Mo Mo Mo Mo Mo Mo Mo Mo Mo Mo Mo Mo Mo Mo Mo Si Si Si Si Si Si Si Si Si Si Si Si Si Si Si Si Si Si Si Si Si Si Si Si Si Si Si Si Si Si Si Si Si Si Si Si Si Si Si Si Si Si Si Si Si Si Si Si Si Si Si Si Si Si Si Si Si Si Si Si Si Si Si Si Si Si Si Si Si Si Si Si Si Si Si Si Si Si Si Si Si Si Si Si Si Si Si Si Si Si Si Si Si Si Si Si Si Si Si Si Si Si Si Si Si Si Si Si Cl", "lowest_form_A": [[-2.4, 10.54, 0.0], [0.8, 10.54, 0.0], [2.4, 4.34, 0.0], [4.0, 10.54, 0.0], [7.2, 10.54, 0.0], [-2.4, 6.36, 0.0], [-4.0, 8.53, 0.0], [0.8, 6.36, 0.0], [-0.8, 8.53, 0.0], [2.4, 0.17, 0.0], [0.8, 2.33, 0.0], [4.0, 6.36, 0.0], [2.4, 8.53, 0.0], [7.2, 6.36, 0.0], [5.6, 8.53, 0.0], [-2.39, 8.06, 2.01], [-0.8, 11.78, 4.03], [-4.0, 9.3, 6.04], [-4.0, 6.82, 8.07], [-2.44, 10.53, 10.02], [-2.44, 8.04, 12.12], [-2.44, 10.53, 14.23], [-4.01, 6.82, 16.18], [-0.8, 9.3, 18.2], [-0.81, 11.78, 20.21], [-2.42, 8.06, 22.23], [0.81, 8.06, 2.01], [2.41, 11.78, 4.03], [-0.79, 9.3, 6.04], [-0.8, 6.83, 8.08], [0.84, 10.55, 10.06], [0.81, 8.03, 12.12], [0.84, 10.55, 14.18], [-0.8, 6.83, 16.16], [2.4, 9.3, 18.19], [2.4, 11.78, 20.22], [0.79, 8.06, 22.23], [2.41, 1.86, 2.02], [4.01, 5.59, 4.03], [0.8, 3.11, 6.05], [0.81, 0.64, 8.06], [2.4, 4.34, 10.11], [2.38, 1.86, 12.12], [2.4, 4.34, 14.14], [0.8, 0.64, 16.18], [3.99, 3.1, 18.2], [4.0, 5.59, 20.21], [2.39, 1.86, 22.23], [4.01, 8.06, 2.02], [5.61, 11.78, 4.03], [2.41, 9.3, 6.05], [2.4, 6.82, 8.07], [4.01, 10.56, 10.1], [3.94, 8.15, 12.12], [4.01, 10.56, 14.15], [2.4, 6.82, 16.18], [5.6, 9.3, 18.19], [5.6, 11.78, 20.21], [3.99, 8.06, 22.23], [7.22, 8.06, 2.02], [8.81, 11.78, 4.03], [5.61, 9.3, 6.06], [5.61, 6.83, 8.07], [7.2, 10.55, 10.1], [7.25, 8.12, 12.12], [7.21, 10.55, 14.15], [5.6, 6.83, 16.18], [8.8, 9.3, 18.19], [8.8, 11.78, 20.21], [7.19, 8.06, 22.23], [-0.8, 10.11, 2.02], [-2.4, 12.19, 2.02], [-4.0, 7.64, 4.03], [-2.4, 9.72, 4.06], [-2.4, 11.35, 6.05], [-2.4, 7.24, 6.08], [-2.39, 8.88, 8.08], [-0.8, 10.94, 8.1], [-2.39, 6.42, 10.11], [-4.0, 8.48, 10.09], [-4.0, 8.48, 14.15], [-2.39, 6.42, 14.14], [-0.81, 10.94, 16.15], [-2.4, 8.88, 16.16], [-2.41, 7.24, 18.17], [-2.4, 11.35, 18.2], [-2.41, 9.72, 20.19], [-4.01, 7.64, 20.22], [-2.41, 12.19, 22.23], [-0.81, 10.11, 22.23], [2.41, 10.11, 2.02], [0.81, 12.19, 2.02], [-0.8, 7.64, 4.03], [0.81, 9.72, 4.05], [0.81, 11.35, 6.05], [0.8, 7.25, 6.07], [0.79, 8.88, 8.08], [2.4, 10.95, 8.11], [0.79, 6.42, 10.12], [-0.8, 8.57, 10.2], [0.73, 12.24, 12.12], [2.38, 10.06, 12.12], [-0.8, 8.57, 14.05], [0.79, 6.42, 14.13], [2.39, 10.95, 16.14], [0.79, 8.88, 16.16], [0.79, 7.25, 18.17], [0.8, 11.35, 18.2], [0.8, 9.72, 20.19], [-0.81, 7.64, 20.22], [0.8, 12.19, 22.23], [2.4, 10.11, 22.22], [4.01, 3.92, 2.02], [2.41, 6.0, 2.02], [0.8, 1.44, 4.03], [2.41, 3.53, 4.05], [2.41, 5.16, 6.05], [2.41, 1.05, 6.07], [2.4, 2.69, 8.07], [4.02, 4.76, 8.1], [2.41, 0.21, 10.12], [0.81, 2.31, 10.09], [2.44, 6.07, 12.12], [3.95, 3.81, 12.12], [0.81, 2.3, 14.16], [2.41, 0.21, 14.13], [4.01, 4.76, 16.15], [2.4, 2.69, 16.18], [2.4, 1.05, 18.18], [2.4, 5.16, 18.2], [2.4, 3.53, 20.19], [0.79, 1.44, 20.22], [2.39, 6.0, 22.23], [4.0, 3.92, 22.23], [5.61, 10.11, 2.02], [4.01, 12.19, 2.02], [2.41, 7.64, 4.03], [4.01, 9.72, 4.06], [4.0, 11.35, 6.05], [4.0, 7.24, 6.08], [4.01, 8.88, 8.08], [5.6, 10.97, 8.1], [3.95, 6.44, 10.07], [2.38, 8.5, 10.09], [4.01, 12.25, 12.12], [5.6, 10.08, 12.12], [2.38, 8.5, 14.15], [3.95, 6.44, 14.18], [5.6, 10.97, 16.14], [4.01, 8.88, 16.16], [4.0, 7.24, 18.17], [4.0, 11.35, 18.19], [4.0, 9.72, 20.19], [2.4, 7.63, 20.22], [4.0, 12.19, 22.23], [5.6, 10.11, 22.22], [8.81, 10.11, 2.02], [7.21, 12.19, 2.02], [5.61, 7.64, 4.03], [7.21, 9.72, 4.06], [7.21, 11.36, 6.06], [7.21, 7.24, 6.07], [7.2, 8.88, 8.08], [8.81, 10.97, 8.1], [7.28, 6.41, 10.05], [5.6, 8.44, 10.15], [7.2, 12.26, 12.12], [8.78, 10.06, 12.12], [5.6, 8.45, 14.1], [7.28, 6.41, 14.19], [8.8, 10.97, 16.15], [7.19, 8.88, 16.16], [7.2, 7.24, 18.17], [7.2, 11.36, 18.19], [7.2, 9.72, 20.19], [5.6, 7.64, 20.22], [7.2, 12.19, 22.23], [8.8, 10.11, 22.22], [-2.25, 11.72, 12.12]], "top_of_the_easiest_route_A": [[-2.4, 10.54, 0.0], [0.8, 10.54, 0.0], [2.4, 4.34, 0.0], [4.0, 10.54, 0.0], [7.2, 10.54, 0.0], [-2.4, 6.36, 0.0], [-4.0, 8.53, 0.0], [0.8, 6.36, 0.0], [-0.8, 8.53, 0.0], [2.4, 0.17, 0.0], [0.8, 2.33, 0.0], [4.0, 6.36, 0.0], [2.4, 8.53, 0.0], [7.2, 6.36, 0.0], [5.6, 8.53, 0.0], [-2.39, 8.06, 2.02], [-0.8, 11.78, 4.04], [-4.0, 9.3, 6.06], [-3.99, 6.85, 8.1], [-2.41, 10.56, 10.1], [-2.39, 8.14, 12.03], [-2.4, 10.55, 14.13], [-4.04, 6.81, 16.2], [-0.81, 9.29, 18.19], [-0.8, 11.77, 20.21], [-2.41, 8.05, 22.23], [0.81, 8.06, 2.02], [2.41, 11.78, 4.04], [-0.8, 9.31, 6.06], [-0.8, 6.84, 8.07], [0.81, 10.57, 10.12], [0.8, 8.06, 12.12], [0.79, 10.53, 14.14], [-0.76, 6.82, 16.21], [2.4, 9.28, 18.19], [2.4, 11.77, 20.21], [0.79, 8.05, 22.23], [2.41, 1.87, 2.02], [4.0, 5.59, 4.04], [0.8, 3.11, 6.06], [0.82, 0.63, 8.09], [2.38, 4.39, 10.11], [2.4, 1.88, 12.12], [2.42, 4.34, 14.14], [0.79, 0.61, 16.16], [4.0, 3.1, 18.19], [4.0, 5.58, 20.21], [2.4, 1.86, 22.23], [4.01, 8.06, 2.02], [5.6, 11.78, 4.04], [2.4, 9.31, 6.06], [2.39, 6.82, 8.08], [3.99, 10.5, 10.12], [4.01, 8.05, 12.12], [3.96, 10.46, 14.12], [2.41, 6.8, 16.16], [5.6, 9.29, 18.18], [5.6, 11.77, 20.22], [3.99, 8.05, 22.23], [7.21, 8.06, 2.02], [8.81, 11.78, 4.04], [5.6, 9.3, 6.06], [5.6, 6.82, 8.08], [7.21, 10.5, 10.1], [7.2, 8.06, 12.12], [7.25, 10.47, 14.17], [5.6, 6.8, 16.17], [8.81, 9.28, 18.2], [8.8, 11.77, 20.21], [7.2, 8.05, 22.23], [-0.8, 10.12, 2.02], [-2.4, 12.2, 2.02], [-4.0, 7.64, 4.03], [-2.4, 9.73, 4.05], [-2.4, 11.36, 6.05], [-2.4, 7.25, 6.07], [-2.4, 8.92, 8.05], [-0.79, 10.98, 8.1], [-4.11, 8.6, 10.09], [-2.4, 12.25, 12.13], [-0.8, 10.08, 12.14], [-3.92, 8.45, 14.14], [-3.77, 6.23, 12.64], [-0.81, 10.94, 16.15], [-2.4, 8.81, 16.15], [-2.4, 7.22, 18.16], [-2.4, 11.34, 18.19], [-2.4, 9.71, 20.19], [-4.0, 7.62, 20.21], [-2.4, 12.19, 22.22], [-0.8, 10.11, 22.22], [2.4, 10.12, 2.02], [0.8, 12.2, 2.02], [-0.8, 7.64, 4.03], [0.8, 9.73, 4.05], [0.81, 11.36, 6.05], [0.8, 7.25, 6.08], [0.82, 8.89, 8.06], [2.42, 10.96, 8.11], [0.75, 6.4, 10.14], [-0.71, 8.58, 10.08], [0.82, 12.26, 12.14], [2.37, 10.06, 12.13], [-0.88, 8.41, 14.12], [0.74, 6.39, 14.16], [2.41, 10.94, 16.15], [0.79, 8.86, 16.16], [0.78, 7.22, 18.16], [0.8, 11.34, 18.19], [0.8, 9.71, 20.19], [-0.8, 7.62, 20.21], [0.8, 12.18, 22.22], [2.4, 10.11, 22.22], [4.0, 3.92, 2.02], [2.4, 6.0, 2.02], [0.8, 1.45, 4.03], [2.4, 3.54, 4.05], [2.4, 5.17, 6.05], [2.4, 1.06, 6.07], [2.39, 2.7, 8.06], [3.99, 4.79, 8.1], [2.41, 0.22, 10.14], [0.78, 2.31, 10.11], [2.38, 6.06, 12.14], [4.0, 3.9, 12.14], [0.8, 2.3, 14.16], [2.38, 0.21, 14.18], [4.01, 4.75, 16.15], [2.41, 2.67, 16.17], [2.42, 1.03, 18.15], [2.4, 5.15, 18.2], [2.4, 3.52, 20.19], [0.8, 1.43, 20.21], [2.4, 5.99, 22.22], [4.0, 3.91, 22.22], [5.61, 10.12, 2.02], [4.01, 12.2, 2.02], [2.4, 7.64, 4.03], [4.01, 9.72, 4.06], [4.0, 11.37, 6.05], [4.0, 7.25, 6.08], [4.0, 8.88, 8.09], [5.62, 10.9, 8.06], [3.99, 6.42, 10.12], [2.41, 8.49, 10.11], [5.66, 10.15, 12.17], [2.38, 8.47, 14.15], [4.0, 6.4, 14.15], [5.61, 11.02, 16.07], [4.01, 8.87, 16.18], [4.0, 7.23, 18.17], [4.01, 11.34, 18.18], [4.0, 9.72, 20.19], [2.4, 7.63, 20.21], [4.0, 12.18, 22.22], [5.6, 10.11, 22.22], [8.81, 10.12, 2.02], [7.21, 12.2, 2.02], [5.6, 7.64, 4.03], [7.21, 9.73, 4.05], [7.21, 11.36, 6.04], [7.21, 7.25, 6.08], [7.21, 8.87, 8.07], [8.8, 10.97, 8.1], [7.21, 6.42, 10.12], [5.61, 8.47, 10.13], [7.11, 12.24, 12.31], [8.8, 10.07, 12.14], [5.61, 8.48, 14.16], [7.2, 6.41, 14.15], [8.8, 10.95, 16.16], [7.2, 8.87, 16.19], [7.2, 7.23, 18.17], [7.19, 11.34, 18.18], [7.2, 9.71, 20.19], [5.6, 7.63, 20.21], [7.2, 12.18, 22.22], [8.8, 10.11, 22.22], [-2.5, 6.53, 10.1]]}, "run_times": ["search for forms and paths on the learned potential PET-MAD (179 atoms): 1,204 s on 16 vCPUs (AMD EPYC).", "r²SCAN relaxations of forms, paths and saddles in the DFT code, 16 runs (179 atoms): 15 to 148 s each on one H100.", "force constants on the learned potential PET-MAD, from which DFT's optimiser starts, 11 runs (179 atoms): 50 to 320 s each on 8 vCPUs (AMD EPYC, Intel Xeon).", "search for forms and paths on the learned potential PET-MAD, 16 runs (80 to 179 atoms): 3 to 792 s each on 8 vCPUs (AMD EPYC, Intel Xeon).", "r²SCAN single point, with a search for lower electronic states, in the DFT code, 16 runs (179 to 432 atoms): 31 to 69 s each on one H100.", "PBEsol stresses of the perfect crystal, for its lattice, in the DFT code (3 atoms): 20 s on 16 vCPUs (AMD EPYC).", "PBEsol single point, with a search for lower electronic states, in the DFT code, 7 runs (179 to 432 atoms): 20 to 34 s each on one H100.", "RPBE stresses of the perfect crystal, for its lattice, in the DFT code (3 atoms): 19 s on 16 vCPUs (AMD EPYC).", "RPBE single point, with a search for lower electronic states, in the DFT code, 7 runs (179 to 432 atoms): 19 to 35 s each on one H100.", "r²SCAN single point, with a search for lower electronic states, in the DFT code (180 atoms): 566 s on 16 vCPUs (AMD EPYC).", "r²SCAN relaxations of forms, paths and saddles in the DFT code, 5 runs (80 atoms): 183 to 661 s each on 8 vCPUs (AMD EPYC, Intel Xeon).", "r²SCAN single point, with a search for lower electronic states, in the DFT code, 7 runs (80 to 81 atoms): 231 to 427 s each on 8 vCPUs (AMD EPYC, AMD EPYC 9755).", "PBEsol single point, with a search for lower electronic states, in the DFT code, 4 runs (80 to 81 atoms): 130 to 169 s each on 8 vCPUs (AMD EPYC, AMD EPYC 9755, Intel Xeon).", "RPBE single point, with a search for lower electronic states, in the DFT code, 4 runs (80 to 81 atoms): 136 to 194 s each on 8 vCPUs (AMD EPYC, AMD EPYC 9755).", "r²SCAN relaxation (80 atoms): 69 s on 8 vCPUs (AMD EPYC).", "rev-vdW-DF2 stresses of the perfect crystal, for its lattice, in the DFT code (3 atoms): 36 s on 16 vCPUs (Intel Xeon).", "rev-vdW-DF2 single point, with a search for lower electronic states, in the DFT code, 2 runs (80 to 81 atoms): 119 to 162 s each on 8 vCPUs (AMD EPYC).", "r²SCAN relaxation (431 atoms): 20 s on one H100.", "rev-vdW-DF2 single point, with a search for lower electronic states, in the DFT code, 2 runs (431 to 432 atoms): 26 to 34 s each on one H100."]}